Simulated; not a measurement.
{"formula": "Ba3LaB24", "space_group": "P4/mmm", "property": "Bader charges", "method": {"name": "r²SCAN, with Bader's analysis of the density", "program": "our DFT code", "known_error": "In our tests on over 100 crystals, our DFT code's and VASP's mean charges of an element differed by 0.01 e in the median, and by about 0.3 e at most, in perchlorates, where our DFT code's match a calculation with all the electrons."}, "notes": ["Sites are numbered by element in the order of the structure's list, and are given only where an element's atoms differ by 0.05 e or more.", "A Bader charge is not an oxidation state: in a salt it's usually smaller, and in an alloy it also counts how the atoms share the space.", "Our own script averages the atoms' charges, and gives any maximum of the density on a bond between two like atoms of a non-metal or metalloid to those atoms.", "Electrons between the atoms, as in an electride, count as an atom's unless the density has a maximum there."], "structure": {"cell": {"a": 4.233, "c": 16.953}, "sites": [["Ba", "1a", 0, 0, 0], ["Ba", "2g", 0, 0, 0.2503], ["La", "1b", 0, 0, 0.5], ["B", "2h", 0.5, 0.5, 0.0518], ["B", "2h", 0.5, 0.5, 0.1999], ["B", "2h", 0.5, 0.5, 0.3031], ["B", "2h", 0.5, 0.5, 0.4508], ["B", "8t", 0.2047, 0.5, 0.1259], ["B", "8t", 0.2031, 0.5, 0.3777]], "relaxed_in": "r²SCAN", "starting_structure": "a guess, made by putting other elements into another crystal's structure, and relaxing or resizing it with learned potentials"}, "values": {"mean_charges_e": {"Ba": 1.41, "La": 1.83, "B": -0.25}, "charges_of_unlike_sites_e": {"B1": -0.23, "B2": -0.23, "B3": -0.21, "B4": -0.33, "B5": -0.24, "B6": -0.27}, "mean_basin_volumes_Å3": {"Ba": 21.7, "La": 20.2, "B": 9.1}}, "ground_state": {"method": "r²SCAN", "program": "our DFT code", "energy_above_hull_meV_per_atom": 0, "magnetic_order": "none"}, "run_times": {"this_property": ["Our DFT code, r²SCAN single point with Bader charges (28 atoms, 288 k-points): 14 s on 16 vCPUs (AMD EPYC)."]}}